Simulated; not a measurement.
{"material": "Pnma MoO₃(100) on P-3m1 AgBiS₂(10-10)", "family": "junctions of semiconductors and insulators", "design": {"substrate": "AgBiS2", "film": "MoO3", "fit": 1}, "method": "Our DFT code. r²SCAN+rVV10 with PAW at 480 eV and a dipole correction, on two stoichiometric slabs that meet at one interface, in vacuum. A metal's slab is about 12 Å thick, and another's about 18 to 22 Å, or less in the densest crystals. The learned potential PET-MAD, with D3, thins the strained film, relaxes each slab's far face, and searches the placings of a few stored endings. It moves a magnetic metal, and some other magnets, only as a whole, and those thin as a usual metal does. For up to three pairs of endings, DFT then relaxes up to 6 Å on each side of the interface, with the rest of the film rigid, and the same atoms of each slab alone. The values are those of the pair with the highest work of separation less the cost of its two cuts, which is the potential's less what the bare slabs gain in DFT. Band edges are the unstrained bulk crystals' in HSE06, plus spin–orbit shifts from r²SCAN in VASP where an element is as heavy as Cu (in a magnet, only with Se, Br, Te or I). They are lined up by the atoms' potentials in each slab's middle, and followed to the interface along any field there. Where a metal's carriers enter r²SCAN's own bands, they are read just behind the relaxed atoms. The crystals were relaxed once beforehand in VASP's r²SCAN+rVV10, and PET-MAD ranked their faces.", "check_against_measurements": {"summary": "The valence offsets were compared with published measurements on 103 pairs, whatever face was measured, and the conduction offsets on 40, many of them derived from measured gaps. They were 0.91 and 0.93 eV off (root mean square). Half of the valence offsets were within 0.38 eV, but 19 missed by over 1 eV, and the worst by 3.9 eV. Sorted afterwards, those with a face that is said to be made neutral by a partly filled plane, or with a warning of a field, did no better than predicting no change, and those with a gap of over 6 eV were about 1.2 eV off. The work and the dipole are unchecked. About a fifth of the library was added after this comparison: most of its magnets, ordered alloys and semimetals, every crystal of over 24 atoms, and those with Pr, Nd or a noble gas.", "properties": {"valence offset": {"bar": "missed, with a mean error in a change of 0.92 eV, against a bar of 0.35 and 1.76 for predicting no change", "least_change_taken_as_resolved": "0.95 eV"}, "conduction offset": {"bar": "missed, with a mean error in a change of 0.70 eV, against a bar of 0.35 and 1.42 for predicting no change", "least_change_taken_as_resolved": "0.95 eV"}}}, "no_result": "The band edges of bulk AgBiS₂ couldn't be calculated, so no DFT was run on the interface. The electrons did not reach self-consistency.", "run_times": ["r²SCAN+rVV10 potentials and edges of a bulk crystal in our DFT code, 2 runs (12 to 16 atoms): 5 to 6 s each on 16 vCPUs (AMD EPYC).", "HSE06 band edges of a bulk crystal in our DFT code, 2 runs (12 to 16 atoms): 13 to 21 s each on 16 vCPUs (Intel Xeon).", "structure search with the learned potential PET-MAD and D3 (204 atoms): 1,075 s on 16 vCPUs (AMD EPYC)."]}